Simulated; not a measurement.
{"material": "amorphous Ge₂₇Si₁₄Sb₁₁Se₄₈", "family": "chalcogenide glasses", "design": {"Ge": 27, "As": 0, "Sb": 11, "Si": 14, "Ga": 0, "chalcogens": {"Se": 100}}, "nominal_atomic_percent": {"Ge": 27, "Si": 14, "Sb": 11, "Se": 48.0}, "method": "One small cell of this glass, which a learned potential quenched from the melt. r²SCAN-D3 in the DFT code relaxed the atoms without spin, in a cell whose volume the potential had set, and HSE06 was run on the result. A gap lies between a cell's highest filled and lowest empty levels at Γ. The gap without tail states leaves about four orbitals per hundred atoms out of each band. The formation energy is from the elements' crystals, with no correction. The quench is many orders of magnitude faster than any real melt's, and the glass has no hydrogen or pores, so a deposited film may be denser or lighter. This composition may crystallise or unmix when it is really melted. In tests r²SCAN-D3 lowered the potential's resting cells by 20 to 75 meV/atom, so the potential's structures are approximate.", "check_against_measurements": "None of these values has been checked against measurements.", "atoms_in_the_cell": {"Ge": 22, "Sb": 10, "Se": 39, "Si": 11}, "shows_crystalline_order": false, "formation_energy_ev_per_atom": -0.148, "r2scan_gap_ev": 0.383, "r2scan_gap_without_tail_states_ev": 1.523, "hse06_gap_ev": 0.573, "hse06_gap_without_tail_states_ev": 1.859, "relaxation": {"converged": true, "steps": 14, "energy_change_ev": -2.644, "largest_force_left_ev_per_angstrom": 0.052}, "structure_from_the_learned_potential": {"cubic_cell_side_angstrom": 13.394, "positions_angstrom": {"Ge": [[11.712, 1.552, 12.488], [6.954, 10.23, 8.415], [12.488, 8.352, 7.435], [12.248, 12.943, 2.063], [0.346, 6.004, 12.97], [12.615, 4.468, 9.644], [1.552, 7.551, 7.638], [9.815, 5.274, 11.297], [8.946, 7.227, 5.601], [12.817, 3.418, 6.286], [8.774, 12.309, 5.246], [7.062, 0.193, 1.918], [5.671, 8.918, 12.121], [2.939, 0.775, 11.304], [8.424, 3.3, 10.402], [8.672, 7.233, 12.473], [5.931, 2.808, 10.09], [2.331, 5.976, 5.778], [0.785, 0.294, 12.454], [2.873, 8.594, 0.49], [7.408, 3.716, 6.446], [6.859, 12.221, 6.899]], "Sb": [[4.869, 8.52, 8.284], [5.659, 1.857, 3.738], [2.838, 9.711, 6.67], [1.605, 11.65, 8.466], [5.168, 12.208, 0.46], [0.727, 9.821, 10.557], [4.943, 2.083, 12.526], [6.777, 4.567, 2.842], [5.349, 0.863, 7.997], [4.082, 12.297, 9.717]], "Se": [[8.438, 11.86, 2.907], [6.358, 6.672, 12.164], [1.25, 5.971, 10.42], [3.362, 4.15, 12.856], [11.684, 11.605, 0.001], [9.256, 1.282, 11.654], [2.019, 3.566, 6.453], [12.256, 10.522, 6.144], [0.919, 0.805, 1.368], [9.406, 2.984, 8.075], [1.784, 6.484, 3.462], [12.124, 6.451, 5.732], [11.88, 5.405, 2.181], [3.363, 2.761, 2.839], [1.781, 10.72, 1.109], [9.067, 9.164, 7.645], [11.936, 4.13, 12.167], [6.81, 12.333, 11.784], [7.654, 6.031, 7.531], [12.217, 8.839, 2.877], [13.141, 2.582, 3.964], [3.305, 9.097, 11.454], [8.947, 7.626, 1.46], [6.902, 8.317, 4.707], [5.196, 11.604, 5.227], [12.701, 1.255, 7.605], [10.949, 6.26, 9.44], [5.437, 9.599, 1.038], [2.135, 0.12, 5.216], [9.89, 1.018, 5.158], [7.951, 3.838, 0.516], [9.237, 9.417, 11.557], [4.67, 4.744, 9.398], [12.042, 7.798, 12.681], [4.716, 5.503, 5.43], [10.787, 1.727, 1.469], [9.956, 12.534, 8.532], [1.912, 2.356, 9.805], [8.785, 4.461, 4.453]], "Si": [[0.464, 11.322, 12.732], [11.208, 7.448, 1.378], [10.141, 11.02, 6.781], [10.477, 1.042, 7.352], [2.819, 4.278, 10.658], [1.908, 2.28, 4.514], [7.234, 10.263, 10.883], [5.956, 7.143, 6.371], [4.375, 0.303, 5.574], [8.636, 1.653, 0.563], [12.948, 6.821, 3.637]]}}, "structure_relaxed_by_dft": {"cubic_cell_side_angstrom": 13.394, "positions_angstrom": {"Ge": [[11.733, 1.317, 12.588], [6.983, 9.594, 8.188], [12.465, 8.878, 7.428], [12.352, 12.956, 1.84], [0.304, 5.691, 13.325], [12.689, 4.48, 9.869], [1.63, 7.556, 7.917], [9.981, 5.493, 11.405], [8.949, 7.113, 5.7], [12.64, 3.33, 6.0], [8.673, 12.262, 5.29], [7.036, 0.183, 1.883], [5.665, 8.796, 12.051], [3.332, 0.734, 11.052], [8.257, 3.733, 10.685], [8.804, 7.356, 12.607], [5.928, 3.014, 9.801], [2.304, 5.912, 5.882], [1.546, 13.18, 12.441], [2.974, 8.974, 0.499], [7.466, 3.782, 6.916], [6.706, 11.663, 6.707]], "Sb": [[4.36, 8.496, 8.041], [5.718, 1.698, 3.818], [2.369, 9.776, 6.437], [1.522, 11.705, 8.455], [5.411, 12.304, 0.073], [0.253, 9.782, 10.138], [5.17, 2.17, 12.339], [6.744, 4.523, 3.256], [5.47, 0.453, 7.721], [4.166, 12.054, 9.578]], "Se": [[8.469, 11.905, 2.904], [6.541, 6.632, 12.477], [1.218, 5.891, 10.825], [3.447, 3.974, 13.018], [11.508, 11.827, 13.097], [8.869, 1.588, 11.759], [1.824, 3.441, 6.424], [12.455, 10.998, 6.035], [0.578, 1.248, 0.662], [9.571, 3.261, 8.392], [1.827, 6.423, 3.558], [12.377, 6.538, 6.011], [11.783, 5.545, 2.423], [3.512, 2.704, 2.865], [1.686, 11.193, 0.658], [9.78, 9.215, 7.656], [11.799, 4.16, 12.336], [7.365, 12.104, 11.771], [7.519, 6.252, 7.735], [12.341, 8.948, 3.136], [13.252, 2.507, 3.654], [3.382, 8.809, 11.462], [9.182, 8.098, 1.454], [6.828, 8.078, 4.679], [5.151, 11.261, 4.802], [12.434, 1.155, 7.273], [11.151, 6.422, 9.591], [5.492, 9.789, 0.94], [2.153, 13.389, 5.004], [9.14, 1.224, 5.366], [7.969, 3.954, 0.929], [9.251, 9.105, 11.059], [4.438, 4.904, 9.515], [12.451, 7.81, 12.931], [4.684, 5.17, 5.637], [10.721, 1.646, 1.5], [9.68, 12.634, 8.503], [1.756, 2.271, 10.045], [8.796, 4.47, 4.787]], "Si": [[0.142, 11.31, 12.176], [11.405, 7.631, 1.537], [10.331, 11.223, 6.718], [10.206, 1.191, 7.422], [2.767, 4.189, 10.865], [1.916, 2.21, 4.443], [7.202, 10.075, 10.677], [5.745, 7.043, 6.382], [4.375, 13.253, 5.465], [8.556, 1.776, 0.663], [13.007, 6.876, 3.887]]}}, "run_times": ["a learned potential's quench at 0.5 K/ps in LAMMPS, 4 melts to a run, 4 runs (400 atoms): 5,257 to 5,336 s each on 4 vCPUs (Intel Xeon).", "a learned potential's quench of 6 small cells in LAMMPS (77 atoms): 269 s on 4 vCPUs (AMD EPYC).", "r²SCAN-D3 relaxation, 6 runs (77 to 82 atoms): 89 to 536 s each on 16 vCPUs (AMD EPYC, Intel Xeon).", "r²SCAN-D3 single point, 6 runs (77 to 82 atoms): 10 to 33 s each on 16 vCPUs (AMD EPYC, Intel Xeon).", "HSE06 single point, 6 runs (77 to 82 atoms): 26 to 66 s each on 16 vCPUs (AMD EPYC, Intel Xeon)."]}